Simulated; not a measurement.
{"formula": "Cs7Au4At", "space_group": "Cm", "property": "plasma frequency and Fermi velocity", "method": {"name": "r²SCAN", "program": "The DFT code and BoltzTraP2 26.3.1", "known_error": "In our tests on 28 metals, its plasma frequencies missed the measured ones by 13% in the median and were mostly too high, most of all in the magnets Fe and FeSn, at 1.7 and 2.6 times the measured."}, "notes": ["BoltzTraP2 interpolated the bands from 263 irreducible k-points. The sums over the Fermi surface are at 300 K, without spin–orbit coupling. The plasma frequency is Drude's, unscreened. All electrons are taken to have one mean free path λ, which isn't calculated. Correlations that make electrons heavier are left out.", "The remaining notes are on the crystal's structure and ground state.", "Nearly all the compounds of At from which the hull is built are copies of like elements' compounds, so a missing competing phase is likelier than usual.", "Spin–orbit coupling, left out unless a result names it, is strong in At. In our r²SCAN tests it raised four astatides' formation energies by 0.2 eV per At atom, lowered KAtF₄'s by as much, and narrowed the astatides' gaps by up to 0.9 eV."], "structure": {"cell": {"a": 17.482, "b": 4.98, "c": 15.588, "beta": 106.14}, "sites": [["Cs", "2a", 0, 0, 0], ["Cs", "2a", 0.0527, 0, 0.2862], ["Cs", "2a", 0.2565, 0, 0.898], ["Cs", "2a", 0.3665, 0, 0.3941], ["Cs", "2a", 0.4957, 0, 0.6959], ["Cs", "2a", 0.6718, 0, 0.5477], ["Cs", "2a", 0.7616, 0, 0.1414], ["Au", "2a", 0.016, 0, 0.515], ["Au", "2a", 0.4088, 0, 0.131], ["Au", "2a", 0.619, 0, 0.9264], ["Au", "2a", 0.7094, 0, 0.3423], ["At", "2a", 0.8486, 0, 0.7596]], "relaxed_in": "r²SCAN", "starting_structure": "a guess, made by putting other elements into another crystal's structure, with its cell estimated from like compounds, by learned potentials and a fit to DFT's volumes"}, "values": {"plasma_frequency_eV": 1.4, "rms_fermi_velocity_1e5_m_per_s": 2.34, "resistivity_times_mean_free_path_1e-16_ohm_m2": 63.5, "lowest_plasma_frequency_eV": 0.66, "highest_plasma_frequency_eV": 2.18, "resistivity_times_mean_free_path_along_best_axis_1e-16_ohm_m2": 27.6, "resistivity_times_mean_free_path_along_worst_axis_1e-16_ohm_m2": 223}, "ground_state": {"method": "r²SCAN", "program": "dft", "energy_above_hull_meV_per_atom": 55, "magnetic_order": "none"}, "notes_on_the_results": {"notes": ["The plasma frequency is 2.18 eV along b, 0.84 at 3° from a and 0.66 at 3° from the normal to the ab plane, with a root mean square of 1.40. On their own k-mesh, these sums have 0.74 states per eV and atom at the Fermi level.", "The resistivity times λ is 27.6 × 10⁻¹⁶ Ω m² along b, 152 along a and 223 normal to the ab plane, with a harmonic mean of 63.5."]}, "run_times": {"this_property": ["r²SCAN single point with band energies, 5 runs (12 atoms, 80 k-points): from 59 s (bands at 36 k-points) to 4.2 min (bands at 320 k-points) on 16 vCPUs (Intel Xeon), summing to 14 min.", "BoltzTraP2, band interpolation and Boltzmann transport, 3 runs (12 atoms, 5 bands): from 1 s (36 irreducible k-points) to 2 s (263 irreducible k-points) on 4 vCPUs (AMD EPYC), summing to 4 s.", "Together these used 3.7 vCPU-hours."]}}